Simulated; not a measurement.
{"property": "nucleation of a metal on a surface: a small cluster, flat against heaped", "metal": "Ti", "atoms": 2, "substrate": "bare θ-TaN(0001), ending in Ta", "series": ["Ti clusters on bare θ-TaN(0001), ending in Ta, by the number of atoms", "Clusters of 2 atoms on bare θ-TaN(0001), ending in Ta, by the metal", "Clusters of 2 Ti atoms, by the substrate"], "slab": "The slab was cut from the bulk crystal, with 7 atomic layers, and Ta outermost on both sides. The lowest 3 are held at the bulk's places. Its cell has 84 atoms. θ-TaN has the structure of WC, and isn't the usual hexagonal phase, ε. Barrier films are mostly cubic or amorphous.", "method": "Plane-wave PAW DFT, with a dipole correction, a 3×3 k-mesh and 0.15 eV of Gaussian smearing, from which the energies are extrapolated to none. PBEsol (cutoff 510 eV) chose the structures. r²SCAN+rVV10 (510 eV) and RPBE (510 eV) relaxed those again wherever they give a value, with no wider search. All are on r²SCAN+rVV10's lattice. In the DFT code each final energy had a search for lower electronic states with collinear spins, which doesn't try every magnetic order. There is no spin–orbit, zero-point or thermal term, and no vibrations were calculated. The free atom is in each method's lowest state, which needn't be the real atom's.", "search": "The learned potentials PET-MAD-S v1.6.0 and PET-OMat-S v1.0.0 (with D3) and a third one relaxed 350 random, grown and altered starts, and any that split or came within 4.3 Å of its periodic image was dropped. PBEsol at 450 eV on a 2×2 k-mesh shifted off Γ began to relax 8 of their low structures, and went on with 2, of which 1 had the full settings. A potential also chose some of the relaxations' steps, but every structure here ends on DFT's own forces (at most 0.06 eV/Å, or 0.08 in the other relaxed methods).", "definitions": "A cluster is heaped if an atom sits on top of others, or stands over 1.2 Å above one and clearly further from the slab, so an upright one counts. Any other is called flat, and can be tilted, puckered or even three-dimensional. Either may be a saddle. One under which a bond of the slab has parted counts apart, as reacted. Reactions, alloying and defects weren't searched for. But for their difference, the energies are of the lower of flat and heaped, and a positive binding is a gain.", "known_errors": "This method missed our own marks against measurements. In r²SCAN+rVV10, dimers' binding on metals had a median error of 47% (0.09 eV; always guessing the measured median gives 34%), too strong in 6 of 14, with the right sign in 10 of 11 changes over 0.1 eV. Lone atoms' binding, nearly all on metals, had a median error of 26% (0.53 eV; always guessing the measured median gives 15%), too strong in 21 of 26, with the right sign in 48 of 62 changes over 0.1 eV. Whether the flat cluster of six is the lower gave the observed wetting in 50 of 59 pairs, and wrongly said 'wets' in 9 and 'does not wet' in 0, while guessing that metals alone are wetted gets 50. No nitride, silica or passivated face was among these. A search of twice the effort from another seed, on 25 random pairs of this sort, ended over 0.1 eV lower for 8 of 129 structures and as much higher for 1 (by at most 1.2 eV, or 11% of that one's binding against free atoms). It found 6 forms that the first hadn't, and missed 3. With a denser mesh (and a metal one layer thicker) or a wider sheet, the binding per atom of 12 clusters of four against free atoms moved by at most 0.09 eV (2%). Heaped less flat moved by at most 0.11 eV (10% of its mean size), but for one case whose new search missed the lowest heap, by 2.0 eV.", "doubts": ["Some of these results are doubtful; see the notes after them."], "energies_eV": {"binding per atom, against lone adatoms": {"PBEsol": 0.08, "r²SCAN+rVV10": -0.27, "RPBE": -0.07}, "binding of the last atom, against a lone adatom": {"PBEsol": 0.16, "r²SCAN+rVV10": -0.55, "RPBE": -0.15}, "energy per atom over the bulk metal": {"PBEsol": 0.07, "r²SCAN+rVV10": -0.08, "RPBE": 0.03}, "binding per atom, against free atoms": {"PBEsol": 5.75, "r²SCAN+rVV10": 4.96, "RPBE": 4.79}}, "agreement_on_the_sign": {"binding per atom, against lone adatoms": "the methods disagree"}, "forms_not_found": {"heaped": "The potentials' search gave no heaped structure, so DFT tried none."}, "structures_in_PBEsol": {"surface_cell_ang": [[10.15, 0.0], [-5.07, 8.79]], "flat": {"shape": "a line", "raised_atoms": 0, "distances_between_neighbours_ang": [2.37], "each_atom's_nearest_in_the_slab_ang": ["Ta 2.55, Ta 2.83, Ta 2.84", "Ta 2.60, Ta 2.78, Ta 2.78"], "heights_over_the_clean_slab's_highest_atom_but_H_ang": [2.12, 2.1], "largest_move_of_a_slab_atom_but_H_ang": 0.07, "bader_charge_e": 0.75, "atoms'_Hirshfeld_moments_muB": [0.0, 0.0], "moment_of_the_cell_muB": 0.0, "work_function_eV": 3.65, "binding_within_the_cluster_lifted_off_and_frozen_eV": 2.75, "binding_of_that_frozen_cluster_to_the_slab_eV": 8.76, "distance_to_its_periodic_image_ang": 7.8, "atoms_from_its_middle_ang": ["Ti 1.18 0.00 0.01", "Ti -1.18 0.00 -0.01"], "nearest_slab_atoms_ang": ["Ta 2.52 0.01 -2.16", "Ta -2.64 0.01 -2.16", "Ta -0.05 -1.45 -2.09", "Ta -0.05 1.47 -2.09"]}}, "lone_adatom": {"binding_against_the_free_atom_eV": {"PBEsol": 5.67, "r²SCAN+rVV10": 5.23, "RPBE": 4.86}, "in_PBEsol": {"each_atom's_nearest_in_the_slab_ang": ["Ta 2.69, Ta 2.70, Ta 2.70"], "heights_over_the_clean_slab's_highest_atom_but_H_ang": [2.05], "largest_move_of_a_slab_atom_but_H_ang": 0.04, "bader_charge_e": 0.48, "atoms'_Hirshfeld_moments_muB": [1.5], "moment_of_the_cell_muB": 1.7, "work_function_eV": 4.07}}, "free_atom's_unpaired_electrons": {"PBEsol": 4.0, "r²SCAN+rVV10": 4.0, "RPBE": 3.7}, "bulk_metal_cohesive_energy_eV": {"PBEsol": 5.82, "r²SCAN+rVV10": 4.88, "RPBE": 4.81}, "clean_slab_in_PBEsol": {"work_function_eV": 5.13}, "notes_on_the_results": {"doubts": ["The program questioned the state or energy of the clean slab in r²SCAN+rVV10 (lower_energy_magnetic_state, unconfirmed_state).", "The clean slab is magnetic in r²SCAN+rVV10, which may be an artefact, and the energies there include whatever of that magnetism the metal quenches."]}, "run_times": ["relaxations with a learned potential, and not DFT, 5 runs (85 to 86 atoms): 1 to 12 s each on one shared H100.", "search for a cluster's structures on the learned potential PET-MAD-S v1.6.0, 2 runs (85 to 86 atoms): 138 to 423 s each on 8 vCPUs (AMD EPYC).", "search for a cluster's structures on the learned potential PET-OMat-S v1.0.0, 2 runs (85 to 86 atoms): 130 to 401 s each on 8 vCPUs (AMD EPYC).", "PBEsol points of a first look at a cluster, in the DFT code, 5 runs (85 to 86 atoms): 168 to 377 s each on 8 vCPUs (AMD EPYC, Intel Xeon).", "PBEsol points of a first look at a cluster (first steps chosen on PET-MAD-S v1.6.0, corrected to them), in the DFT code, 3 runs (85 to 86 atoms): 184 to 228 s each on 8 vCPUs (AMD EPYC).", "PBEsol points of a first look at a cluster (first steps chosen on PET-OMat-S v1.0.0, corrected to them), in the DFT code, 6 runs (85 to 86 atoms): 143 to 389 s each on 8 vCPUs (AMD EPYC, Intel Xeon).", "PBEsol points that relax a cluster (first steps chosen on PET-MAD-S v1.6.0, corrected to them), in the DFT code, 3 runs (85 to 86 atoms): 222 to 1,685 s each on 8 vCPUs (AMD EPYC, Intel Xeon).", "PBEsol points that relax a cluster, with the search for lower states (first steps chosen on PET-MAD-S v1.6.0, corrected to them), in the DFT code, 2 runs (85 to 86 atoms): 581 to 1,486 s each on 16 vCPUs (AMD EPYC, AMD EPYC 9755).", "r²SCAN+rVV10 points that relax a cluster, with the search for lower states (first steps chosen on PET-MAD-S v1.6.0, corrected to them), in the DFT code, 2 runs (85 to 86 atoms): 5,838 to 15,819 s each on 16 vCPUs (AMD EPYC, Intel Xeon).", "RPBE points that relax a cluster, with the search for lower states (first steps chosen on PET-MAD-S v1.6.0, corrected to them), in the DFT code, 2 runs (85 to 86 atoms): 792 to 1,076 s each on 16 vCPUs (AMD EPYC).", "PBEsol single points of a cluster lifted off its slab, with the search for lower states, in the DFT code (2 atoms): 118 s on 8 vCPUs (Intel Xeon).", "r²SCAN+rVV10 relaxation of a clean slab (84 atoms): 3,767 s on 16 vCPUs (AMD EPYC).", "PBEsol relaxation of a clean slab, 2 runs (84 atoms): 87 to 429 s each on 16 vCPUs (AMD EPYC).", "test of whether clusters break a slab's bonds, on the learned potential PET-MAD-S v1.6.0 (88 atoms): 155 s on 4 vCPUs (AMD EPYC).", "test of whether clusters break a slab's bonds, on the learned potential PET-OMat-S v1.0.0 (88 atoms): 121 s on 4 vCPUs (AMD EPYC).", "drawing of a cluster's random starts, 14 runs (85 to 90 atoms): 2 to 3 s each on 4 vCPUs (AMD EPYC).", "RPBE relaxation of a clean slab, 2 runs (84 atoms): 118 to 482 s each on 16 vCPUs (AMD EPYC).", "PBEsol single point of a clean slab, with the search for lower states, in the DFT code (84 atoms): 392 s on 16 vCPUs (AMD EPYC).", "PBEsol states of a free atom in the DFT code (1 atoms): 69 s on 8 vCPUs (AMD EPYC).", "PBEsol relaxation of a bulk metal in the DFT code (2 atoms): 9 s on 8 vCPUs (AMD EPYC).", "r²SCAN+rVV10 single point of a clean slab, with the search for lower states, in the DFT code (84 atoms): 2,877 s on 16 vCPUs (AMD EPYC).", "r²SCAN+rVV10 states of a free atom in the DFT code (1 atoms): 75 s on 8 vCPUs (AMD EPYC).", "r²SCAN+rVV10 relaxation of a bulk metal in the DFT code (2 atoms): 17 s on 8 vCPUs (AMD EPYC).", "RPBE single point of a clean slab, with the search for lower states, in the DFT code (84 atoms): 492 s on 16 vCPUs (AMD EPYC).", "RPBE states of a free atom in the DFT code (1 atoms): 61 s on 8 vCPUs (AMD EPYC).", "RPBE relaxation of a bulk metal in the DFT code (2 atoms): 9 s on 8 vCPUs (AMD EPYC)."]}